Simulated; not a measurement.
{"formula": "MgPtTeO6", "space_group": "P4_2nm", "property": "phonon spectrum", "method": {"name": "harmonic phonons by finite displacements in r²SCAN", "program": "The DFT code for the forces and phonopy 4.13 for the interpolation, with our own scripts for the force constants and sums", "known_error": "In our tests of r²SCAN on insulators without moments, the highest optical frequency at Γ, without any longitudinal shift, was typically 1.3% from the measured one (91 crystals) and the entropy at 298 K 1.2% (62), with nine in ten within about 6 and 4%, but one soft polar mode was 30% too low."}, "notes": ["The force constants are from frozen waves at 6 distinct wavevectors, on a superlattice that is at least 9 Å across.", "The LO–TO splitting is from Born charges and ε∞ found by perturbation theory with r²SCAN.", "The optical frequencies at Γ are without the shift of the longitudinal modes.", "On a superlattice under 10 Å across the displacements may be off by 5% or more, since it has few of the long waves on which they rest.", "The sums over the modes are given whether or not the crystal survives to each temperature, and leave out anharmonicity and thermal expansion.", "An instability between the calculated wavevectors could be missed, as could a weak one to a uniform strain.", "The Debye temperature is that of a Debye spectrum with the same mean frequency, and can lie far from the usual one, which rests on the sound waves.", "The dispersion's lines are in the reciprocal axes of the conventional cell, and run from Γ up to the wave that doubles the primitive cell. A point with * is interpolated, which is least sure for the lowest branches, and can make a real mode imaginary. At ζ = 0 the longitudinal modes have their shift for that direction. On a superlattice under 10 Å across, a low mode with * can be off by half or more, as one was in our test of HfVGe.", "The values leave out spin–orbit coupling."], "caution": "The crystal's structure or ground state is in some doubt; see the notes after the results.", "values": {"has_imaginary_modes": false, "highest_frequency_cm-1": 799, "optical_frequencies_at_gamma_cm-1": [94, 115, 115, 173, 173, 183, 183, 232, 232, 239, 243, 243, 264, 282, 282, 293, 293, 295, 298, 327, 327, 347, 347, 354, 357, 371, 404, 506, 506, 534, 552, 552, 563, 570, 570, 577, 581, 581, 601, 626, 645, 653, 653, 665, 665, 684, 701, 742, 751, 779, 781], "highest_longitudinal_frequency_at_gamma_cm-1": 782, "frequencies_at_zone_boundary_cm-1": {"Z": [63, 63, 72, 72, 130, 130, 139, 139, 205, 205, 214, 214, 238, 238, 256, 256, 282, 282, 284, 284, 289, 289, 335, 335, 347, 347, 355, 355, 399, 399, 503, 503, 560, 560, 567, 567, 572, 572, 579, 579, 603, 603, 652, 652, 659, 659, 664, 664, 704, 704, 747, 747, 780, 780], "M": [102, 102, 140, 140, 145, 145, 150, 150, 186, 186, 205, 205, 243, 243, 249, 249, 267, 267, 284, 284, 286, 286, 331, 331, 354, 354, 383, 383, 392, 392, 512, 512, 550, 550, 559, 559, 573, 573, 575, 575, 584, 584, 598, 598, 656, 656, 664, 664, 718, 718, 748, 748, 783, 783], "R": [117, 117, 144, 144, 157, 157, 167, 167, 198, 198, 213, 213, 225, 225, 244, 244, 274, 274, 282, 282, 293, 293, 314, 314, 346, 346, 356, 356, 411, 411, 526, 526, 534, 534, 551, 551, 575, 575, 581, 581, 606, 606, 648, 648, 671, 671, 697, 697, 733, 733, 748, 748, 760, 760], "A": [118, 118, 123, 123, 151, 151, 162, 167, 194, 194, 198, 211, 237, 239, 243, 250, 256, 256, 277, 287, 287, 289, 305, 305, 365, 365, 390, 390, 395, 409, 508, 508, 530, 564, 565, 565, 570, 572, 572, 575, 581, 581, 589, 610, 655, 655, 663, 663, 707, 730, 747, 750, 782, 783], "X": [122, 122, 137, 137, 153, 153, 168, 168, 180, 180, 212, 212, 238, 238, 244, 244, 274, 274, 289, 289, 294, 294, 323, 323, 336, 336, 364, 364, 401, 401, 521, 521, 539, 539, 552, 552, 566, 566, 588, 588, 601, 601, 653, 653, 668, 668, 696, 696, 731, 731, 747, 747, 766, 766]}, "dispersion_cm-1": {"(ζ, 0, 0)": {"ζ = 0": [0, 0, 0, 94, 115, 115, 173, 173, 183, 183, 232, 234, 239, 243, 245, 264, 282, 285, 293, 295, 298, 312, 327, 327, 347, 354, 357, 369, 371, 404, 506, 506, 534, 552, 552, 563, 570, 570, 577, 581, 601, 618, 626, 645, 653, 655, 665, 684, 701, 742, 751, 762, 779, 781], "ζ = 1/4*": [66, 87, 97, 126, 128, 139, 158, 174, 183, 186, 216, 233, 236, 238, 253, 261, 270, 281, 283, 294, 298, 309, 314, 328, 337, 348, 364, 365, 382, 409, 514, 521, 535, 548, 549, 555, 556, 572, 588, 600, 602, 611, 640, 643, 653, 668, 676, 683, 699, 742, 753, 763, 773, 774], "ζ = 1/2": [122, 122, 137, 137, 153, 153, 168, 168, 180, 180, 212, 212, 238, 238, 244, 244, 274, 274, 289, 289, 294, 294, 323, 323, 336, 336, 364, 364, 401, 401, 521, 521, 539, 539, 552, 552, 566, 566, 588, 588, 601, 601, 653, 653, 668, 668, 696, 696, 731, 731, 747, 747, 766, 766]}, "(ζ, ζ, 0)": {"ζ = 0": [0, 0, 0, 94, 115, 115, 173, 173, 183, 183, 232, 234, 239, 243, 245, 264, 282, 285, 293, 295, 298, 312, 327, 327, 347, 354, 357, 369, 371, 404, 506, 506, 534, 552, 552, 563, 570, 570, 577, 581, 601, 618, 626, 645, 653, 655, 665, 684, 701, 742, 751, 762, 779, 781], "ζ = 1/4*": [67, 92, 132, 137, 142, 147, 155, 176, 178, 188, 200, 228, 238, 240, 250, 256, 266, 275, 283, 286, 301, 307, 320, 331, 333, 351, 356, 379, 384, 408, 510, 531, 536, 546, 555, 557, 558, 570, 580, 588, 599, 607, 609, 654, 660, 663, 669, 696, 704, 722, 746, 748, 775, 798], "ζ = 1/2": [102, 102, 140, 140, 145, 145, 150, 150, 186, 186, 205, 205, 243, 243, 249, 249, 267, 267, 284, 284, 286, 286, 331, 331, 354, 354, 383, 383, 392, 392, 512, 512, 550, 550, 559, 559, 573, 573, 575, 575, 584, 584, 598, 598, 656, 656, 664, 664, 718, 718, 748, 748, 783, 783]}, "(0, 0, ζ)": {"ζ = 0": [0, 0, 0, 94, 115, 115, 173, 173, 183, 183, 232, 232, 239, 243, 243, 264, 282, 282, 293, 293, 298, 298, 327, 327, 347, 347, 354, 357, 371, 404, 506, 506, 552, 552, 563, 570, 570, 575, 581, 581, 595, 626, 645, 653, 653, 664, 665, 665, 701, 709, 742, 751, 779, 782], "ζ = 1/4*": [34, 34, 68, 99, 99, 108, 169, 173, 186, 186, 227, 227, 238, 241, 241, 271, 281, 281, 284, 291, 291, 294, 331, 331, 347, 347, 354, 356, 382, 406, 505, 505, 556, 556, 566, 569, 569, 574, 580, 580, 597, 616, 652, 652, 652, 662, 664, 664, 701, 707, 744, 750, 780, 781], "ζ = 1/2": [63, 63, 72, 72, 130, 130, 139, 139, 205, 205, 214, 214, 238, 238, 256, 256, 282, 282, 284, 284, 289, 289, 335, 335, 347, 347, 355, 355, 399, 399, 503, 503, 560, 560, 567, 567, 572, 572, 579, 579, 603, 603, 652, 652, 659, 659, 664, 664, 704, 704, 747, 747, 780, 780]}}, "density_of_states": {"bin_width_cm-1": 40, "percent_of_modes": [0, 1, 3, 7, 7, 7, 8, 8, 6, 5, 2, 0, 2, 8, 9, 4, 8, 4, 5, 4]}, "mean_frequency_cm-1": 418, "mean_frequency_by_element_cm-1": {"Mg": 357, "Pt": 205, "Te": 254, "O": 491}, "debye_temperature_of_the_mean_frequency_K": 803, "widest_gap_cm-1": 89, "branch_groups": [{"branches": 30, "range_cm-1": [0, 414], "kinetic_energy_percent": {"O": 46, "Pt": 19, "Te": 18, "Mg": 18}}, {"branches": 24, "range_cm-1": [503, 799], "kinetic_energy_percent": {"O": 93}}], "zero_point_energy_meV_per_atom": 77.8, "vibrational_free_energy_meV_per_atom": {"50 K": 78, "100 K": 77, "200 K": 70, "298 K": 57, "600 K": -16, "1000 K": -167}, "vibrational_entropy_J_per_K_mol_atoms": {"50 K": 0.6, "100 K": 3.1, "200 K": 9.5, "298 K": 15.7, "600 K": 30.0, "1000 K": 42.0}, "isochoric_heat_capacity_J_per_K_mol_atoms": {"50 K": 1.7, "100 K": 6.0, "200 K": 13.2, "298 K": 17.6, "600 K": 22.6, "1000 K": 24.0}, "isochoric_specific_heat_at_298_K_J_per_g_K": 0.358, "mean_on_site_force_constant_N_per_m": {"Mg": 203, "Pt": 673, "Te": 651, "O": 265}, "rms_displacement_along_one_axis_at_298_K_Å": {"Mg": 0.065, "Pt": 0.046, "Te": 0.048, "O": 0.074}, "rms_displacement_along_one_axis_at_0_K_Å": {"Mg": 0.047, "Pt": 0.024, "Te": 0.026, "O": 0.053}, "rms_displacement_by_axis_at_298_K_Å": {"Mg": {"c": 0.058, "perpendicular to c": 0.069}, "Pt": {"c": 0.043, "perpendicular to c": 0.047}, "Te": {"c": 0.044, "perpendicular to c": 0.049}, "O": {"c": 0.06, "perpendicular to c": 0.08}}}, "structure": {"cell": {"a": 4.604, "c": 9.237}, "sites": [["Mg", "2a", 0, 0, 0], ["Pt", "2a", 0, 0, 0.3313], ["Te", "2a", 0, 0, 0.6673], ["O", "4c", 0.1887, 0.1887, 0.5034], ["O", "4c", 0.1921, 0.1921, 0.8272], ["O", "4c", 0.201, 0.201, 0.165]], "relaxed_in": "r²SCAN", "starting_structure": "a guess, made by putting other elements into another crystal's structure, and relaxing or resizing it with learned potentials"}, "ground_state": {"method": "r²SCAN", "program": "dft", "energy_above_hull_meV_per_atom": 0, "magnetic_order": "none"}, "notes_on_the_results": {"notes": ["The zone's boundary is listed only where a wave doubles the cell. The softest mode there has 42% of its kinetic energy on Pt, 31% on Te and 21% on O, and moves the atoms mostly perpendicular to c.", "The remaining notes are on the crystal's structure and ground state.", "In our tests on compounds of Rh, Ir, Pd, Pt or Au with oxygen or a halogen, so narrow a gap in r²SCAN was typically 45 to 65% narrower than HSE06's, which may itself be too wide."]}, "run_times": {"this_property": ["r²SCAN single point (18 atoms, 128 k-points): 18 s on 4 vCPUs (AMD EPYC).", "r²SCAN single point, 74 runs: from 10 s (18 atoms, 128 k-points) to 65 s (36 atoms, 64 k-points) on 16 vCPUs, summing to 28 min.", "r²SCAN DFPT permittivity and Born charges with their ground state (18 atoms, 128 k-points, further k-points of its own for the field's response): 41 s on 16 vCPUs (AMD EPYC).", "phonopy, phonon spectrum and thermal properties from given force constants (18 atoms): 4 s on 4 vCPUs (Intel Xeon).", "phonopy, phonon density of states from given force constants (18 atoms): 1 s on 4 vCPUs (Intel Xeon).", "phonopy, phonon dispersion from given force constants (18 atoms): 2 s on 4 vCPUs (Intel Xeon).", "Together these used 7.6 vCPU-hours."]}}